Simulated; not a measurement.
{"formula": "La2Pd6Ga", "space_group": "R-3m", "property": "orbital make-up of the electronic states", "method": {"name": "r²SCAN, with Löwdin's projections of the states", "program": "our DFT code", "known_error": "In our tests on 61 crystals, our DFT code and VASP agreed within 0.05 eV on a centre and 1 point on a share nine times in ten, but another choice of orbitals often changes a share by 10 to 60% of itself, and typically moves a centre by 0.1 eV, or by 0.3 for an early metal's d and 0.7 for a metal's p."}, "notes": ["Our DFT code projects the states on free atoms' orbitals, made orthogonal by Löwdin's method, and our own script averages over energy, so counts and shares are approximate.", "A shell's centre is the mean energy of the middle 80% of its filled states, over all its element's atoms, and its marks are the means around their 10% and 90% points. Its count includes its share of the bonds, so a formally empty shell has one too.", "Energies are from the Fermi level, and states are counted down to −12 eV, or −17 for La 5d, Ga 4s and Ga 4p. A shell may have gaps between its marks, so its centre is a mean and needn't be a level. Weight in a distant band can pull a mark far out, and the centre too.", "Densities of states are of both spins, and are converged to about 5%, except beside narrow peaks and in dips. Those at the Fermi level are averaged over about 0.1 eV, so beside a steep edge they take in its tail.", "The rest of the states lies in shells that aren't named, such as most elements' outer s, or in no orbital, as between the atoms. Most metals' empty p shells aren't projected on, so their neighbours' counts and shares take in part of that weight.", "The d shell of La is wide enough to take in part of the neighbours' states, so its weight in the filled states and at the Fermi level can be too high.", "The f shell of La is empty in the free atom, so its count is mixed in from other states, and its weight in the filled states and at the Fermi level depends much on the projection."], "caution": "The crystal's structure or ground state is in some doubt; see the notes after the results.", "values": {"filled_shells": {"La 5d": {"electrons_per_atom": 1.9, "centre_eV": -3.17, "lower_mark_eV": -5.1, "upper_mark_eV": -0.7}, "La 4f": {"electrons_per_atom": 0.2, "centre_eV": -2.72, "lower_mark_eV": -4.4, "upper_mark_eV": -0.8}, "Pd 4d": {"electrons_per_atom": 9.3, "centre_eV": -3.25, "lower_mark_eV": -4.7, "upper_mark_eV": -1.9}, "Ga 4s": {"electrons_per_atom": 1.1, "centre_eV": -7.34, "lower_mark_eV": -8.1, "upper_mark_eV": -2.9}, "Ga 4p": {"electrons_per_atom": 2.2, "centre_eV": -3.08, "lower_mark_eV": -5.2, "upper_mark_eV": -0.6}}, "states_at_the_fermi_level_per_eV_per_atom": 0.35, "mean_states_per_eV_per_atom_in_ranges_from_the_fermi_level": {"−1.5 to 0 eV": 0.35, "−0.3 to 0 eV": 0.28, "0 to 0.3 eV": 0.4, "0 to 1.5 eV": 0.52}, "shares_at_the_fermi_level_percent": {"La 5d": 33, "Pd 4d": 21, "Ga 4p": 11, "La 4f": 3, "Ga 4s": 2, "the rest": 30}, "states_at_the_fermi_level_per_eV_per_atom_of_its_element": {"La 5d": 0.52, "La 4f": 0.042, "Pd 4d": 0.11, "Ga 4s": 0.052, "Ga 4p": 0.33}}, "structure": {"cell": {"a": 5.818, "c": 17.574}, "sites": [["La", "6c", 0, 0, 0.2647], ["Pd", "18h", 0.1618, 0.8382, 0.5644], ["Ga", "3a", 0, 0, 0]], "relaxed_in": "r²SCAN", "starting_structure": "a guess, made by putting other elements into another crystal's structure, and relaxing or resizing it with learned potentials"}, "ground_state": {"method": "r²SCAN", "program": "our DFT code", "energy_above_hull_meV_per_atom": 0, "magnetic_order": "none"}, "notes_on_the_results": {"notes": ["Within 1.5 eV of the Fermi level the density of states, per eV and atom and averaged over about 0.1 eV, is highest (0.87) at the lower end of that range. Within 1.5 eV of the Fermi level it is lowest (0.18) at −0.75 eV.", "The remaining notes are on the crystal's structure and ground state.", "Learned potentials relaxed some other structures of this formula and put them higher, and DFT didn't calculate them, so one may still be lower."]}, "run_times": {"this_property": ["Our DFT code, r²SCAN single point with density of states (9 atoms, 8×8×8 k-mesh, 14×14×14 k-mesh for the density of states): 28 s on 16 vCPUs (AMD EPYC)."]}}